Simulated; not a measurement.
{"formula": "MgSe2O7", "space_group": "P-1", "property": "orbital make-up of the electronic states", "method": {"name": "r²SCAN, with Löwdin's projections of the states", "program": "our DFT code", "known_error": "In our tests on 61 crystals, our DFT code and VASP agreed within 0.05 eV on a centre and 1 point on a share nine times in ten, but another choice of orbitals often changes a share by 10 to 60% of itself, and typically moves a centre by 0.1 eV, or by 0.3 for an early metal's d and 0.7 for a metal's p."}, "notes": ["Our DFT code projects the states on free atoms' orbitals, made orthogonal by Löwdin's method, and our own script averages over energy, so counts and shares are approximate.", "A shell's centre is the mean energy of the middle 80% of its filled states, over all its element's atoms, and its marks are the means around their 10% and 90% points. Its count includes its share of the bonds, so a formally empty shell has one too.", "What a shell has below the lowest energy that is counted, as in the 2s bands of N, O and F, is left out, so its count can be short.", "Energies are from the valence-band top, and states are counted down to −12 eV. A shell may have gaps between its marks, so its centre is a mean and needn't be a level. Weight in a distant band can pull a mark far out, and the centre too.", "The shares of the highest filled and the lowest empty state are means over any states that are degenerate with them. Those within 0.3 eV can differ, since a flatter band nearby can outweigh that state.", "These states are calculated without spin–orbit coupling, which would split Se 4p.", "The remaining notes are on the crystal's structure and ground state.", "The gap in r²SCAN is typically 20 to 30% too narrow, by our tests."], "caution": "Some of these results are doubtful; see the notes after them.", "structure": {"cell": {"a": 5.083, "b": 7.371, "c": 8.407, "alpha": 92.03, "beta": 93.56, "gamma": 106.75}, "sites": [["Mg", "1a", 0, 0, 0], ["Mg", "1h", 0.5, 0.5, 0.5], ["Se", "2i", 0.0346, 0.6481, 0.2687], ["Se", "2i", 0.3753, 0.7555, 0.8112], ["O", "2i", 0.1179, 0.8316, 0.1636], ["O", "2i", 0.1318, 0.3302, 0.5775], ["O", "2i", 0.1567, 0.876, 0.8171], ["O", "2i", 0.2, 0.5211, 0.8691], ["O", "2i", 0.2925, 0.5649, 0.3031], ["O", "2i", 0.3801, 0.193, 0.0484], ["O", "2i", 0.4604, 0.7313, 0.6313]], "relaxed_in": "r²SCAN", "starting_structure": "a guess, made by putting other elements into another crystal's structure, and relaxing or resizing it with learned potentials"}, "values": {"filled_shells": {"Se 4p": {"electrons_per_atom": 1.4, "centre_eV": -5.25, "lower_mark_eV": -7.6, "upper_mark_eV": -2.7}, "O 2p": {"electrons_per_atom": 4.9, "centre_eV": -2.14, "lower_mark_eV": -6.1, "upper_mark_eV": -0.4}}, "shares_within_0.3_eV_of_the_valence_band_top_percent": {"O 2p": 99, "the rest": 1}, "shares_within_0.3_eV_of_the_conduction_band_bottom_percent": {"O 2p": 40, "Se 4p": 2, "the rest": 58}, "shares_of_the_highest_filled_state_percent": {"O 2p": 99, "the rest": 1}, "shares_of_the_lowest_empty_state_percent": {"O 2p": 37, "Se 4p": 2, "the rest": 61}}, "ground_state": {"method": "r²SCAN", "program": "our DFT code", "energy_above_hull_meV_per_atom": 17, "magnetic_order": "none"}, "notes_on_the_results": {"notes": ["The rest of the states lies in shells that aren't named, such as most elements' outer s, or in no orbital, as between the atoms. At the conduction-band bottom it is so large that the named shells are a poor description. Most metals' empty p shells aren't projected on, so their neighbours' counts and shares take in part of that weight."]}, "run_times": {"this_property": ["Our DFT code, r²SCAN single point with density of states (20 atoms, 60 k-points, 672-point k-mesh for the density of states): 57 s on 16 vCPUs (AMD EPYC)."]}}